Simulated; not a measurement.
{"property": "nucleation of a metal on a surface: a small cluster, flat against heaped", "metal": "Mo", "atoms": 6, "substrate": "bare TiN(100)", "series": ["Mo clusters on bare TiN(100), by the number of atoms", "Clusters of 6 atoms on bare TiN(100), by the metal", "Clusters of 6 Mo atoms, by the substrate"], "slab": "The slab was cut from the bulk crystal, with 4 atomic layers. The lowest 2 are held at the bulk's places. Its cell has 104 atoms. ", "method": "Plane-wave PAW DFT, with a dipole correction, a 3×3 k-mesh and 0.15 eV of Gaussian smearing, from which the energies are extrapolated to none. r²SCAN+rVV10 (cutoff 510 eV) chose the structures. RPBE (510 eV) and PBEsol (510 eV) relaxed those again wherever they give a value, with no wider search. All are on r²SCAN+rVV10's lattice. In the DFT code each final energy had a search for lower electronic states with collinear spins, which doesn't try every magnetic order. There is no spin–orbit, zero-point or thermal term, and no vibrations were calculated. The free atom is in each method's lowest state, which needn't be the real atom's.", "search": "The learned potentials PET-MAD-S v1.6.0 and PET-OMat-S v1.0.0 (with D3) and a third one relaxed 490 random, grown and altered starts, and any that split or came within 4.3 Å of its periodic image was dropped. r²SCAN+rVV10 at 450 eV on a 2×2 k-mesh shifted off Γ began to relax 23 of their low structures, and went on with 5, of which 2 had the full settings. A potential also chose some of the relaxations' steps, but every structure here ends on DFT's own forces (at most 0.06 eV/Å, or 0.08 in the other relaxed methods).", "definitions": "A cluster is heaped if an atom sits on top of others, or stands over 1.2 Å above one and clearly further from the slab, so an upright one counts. Any other is called flat, and can be tilted, puckered or even three-dimensional. Either may be a saddle. One under which a bond of the slab has parted counts apart, as reacted. Reactions, alloying and defects weren't searched for. But for their difference, the energies are of the lower of flat and heaped, and a positive binding is a gain.", "known_errors": "This method missed our own marks against measurements. In r²SCAN+rVV10, dimers' binding on metals had a median error of 47% (0.09 eV; always guessing the measured median gives 34%), too strong in 6 of 14, with the right sign in 10 of 11 changes over 0.1 eV. Lone atoms' binding, nearly all on metals, had a median error of 26% (0.53 eV; always guessing the measured median gives 15%), too strong in 21 of 26, with the right sign in 48 of 62 changes over 0.1 eV. Whether the flat cluster of six is the lower gave the observed wetting in 50 of 59 pairs, and wrongly said 'wets' in 9 and 'does not wet' in 0, while guessing that metals alone are wetted gets 50. No nitride, silica or passivated face was among these. A search of twice the effort from another seed, on 25 random pairs of this sort, ended over 0.1 eV lower for 8 of 129 structures and as much higher for 1 (by at most 1.2 eV, or 11% of that one's binding against free atoms). It found 6 forms that the first hadn't, and missed 3. With a denser mesh (and a metal one layer thicker) or a wider sheet, the binding per atom of 12 clusters of four against free atoms moved by at most 0.09 eV (2%). Heaped less flat moved by at most 0.11 eV (10% of its mean size), but for one case whose new search missed the lowest heap, by 2.0 eV.", "doubts": ["Some of these results are doubtful; see the notes after them."], "energies_eV": {"heaped less flat, for the whole cluster (positive if flat is lower)": {"r²SCAN+rVV10": 0.5, "RPBE": -0.21, "PBEsol": 0.45}, "binding per atom, against lone adatoms": {"r²SCAN+rVV10": 2.1, "RPBE": 2.16, "PBEsol": 2.38}, "binding of the last atom, against a lone adatom": {"r²SCAN+rVV10": 2.74, "RPBE": 2.58, "PBEsol": 2.97}, "energy per atom over the bulk metal": {"r²SCAN+rVV10": 1.9, "RPBE": 1.8, "PBEsol": 1.85}, "binding per atom, against free atoms": {"r²SCAN+rVV10": 4.09, "RPBE": 3.85, "PBEsol": 5.27}, "binding against two clusters, of 4 and 2 atoms": {"r²SCAN+rVV10": 2.46, "RPBE": 2.36, "PBEsol": 2.4}, "binding against two clusters, of 3 and 3 atoms": {"r²SCAN+rVV10": 3.84, "RPBE": 3.72, "PBEsol": 3.9}}, "agreement_on_the_sign": {"heaped less flat, for the whole cluster (positive if flat is lower)": "the methods disagree", "binding per atom, against lone adatoms": "all 3 methods agree"}, "structures_in_r²SCAN+rVV10": {"surface_cell_ang": [[10.77, 0.0], [0.0, 10.77]], "flat": {"shape": "planar", "raised_atoms": 0, "distances_between_neighbours_ang": [2.32, 2.33, 2.39, 2.61, 2.61, 2.72, 2.72, 3.18, 3.19], "each_atom's_nearest_in_the_slab_ang": ["N 2.01", "N 2.01", "N 2.00", "N 2.00", "N 2.09", "N 2.09"], "heights_over_the_clean_slab's_highest_atom_but_H_ang": [1.85, 1.85, 1.89, 1.89, 2.01, 2.01], "largest_move_of_a_slab_atom_but_H_ang": 0.14, "bader_charge_e": 0.38, "atoms'_Hirshfeld_moments_muB": [0.3, 0.3, 0.6, 0.6, 0.7, 0.7], "moment_of_the_cell_muB": 3.8, "work_function_eV": 3.95, "binding_within_the_cluster_lifted_off_and_frozen_eV": 11.56, "binding_of_that_frozen_cluster_to_the_slab_eV": 12.99, "distance_to_its_periodic_image_ang": 4.7, "atoms_from_its_middle_ang": ["Mo -0.80 -0.89 -0.07", "Mo 0.80 0.89 -0.07", "Mo 3.06 -0.41 -0.02", "Mo -3.06 0.41 -0.03", "Mo -1.58 2.19 0.09", "Mo 1.58 -2.19 0.09"], "nearest_slab_atoms_ang": ["N -3.33 0.40 -2.01", "N 3.33 -0.40 -2.01", "N -0.85 -1.26 -2.04", "N 0.85 1.25 -2.04", "N -1.66 2.89 -1.88", "N 1.66 -2.89 -1.88", "Ti 1.24 -0.82 -2.03", "Ti -1.24 0.82 -2.03", "Ti 2.96 1.76 -2.01", "Ti -2.96 -1.77 -2.02", "Ti -3.80 2.55 -1.97", "Ti 3.80 -2.55 -1.97", "Ti -5.38 0.00 -1.99", "Ti 0.45 3.39 -1.98", "Ti -0.45 -3.39 -1.98"]}, "heaped": {"shape": "three-dimensional", "raised_atoms": 2, "distances_between_neighbours_ang": [2.17, 2.42, 2.42, 2.45, 2.45, 2.51, 2.71, 2.71, 2.76, 2.83, 2.83], "each_atom's_nearest_in_the_slab_ang": ["N 2.04", "N 2.04", "Ti 4.12", "N 2.04", "N 2.04", "Ti 3.90"], "heights_over_the_clean_slab's_highest_atom_but_H_ang": [1.92, 1.92, 4.04, 1.93, 1.93, 3.74], "largest_move_of_a_slab_atom_but_H_ang": 0.16, "bader_charge_e": 0.23, "atoms'_Hirshfeld_moments_muB": [0.3, -0.3, 0.0, 0.4, -0.4, 0.0], "moment_of_the_cell_muB": 0.1, "work_function_eV": 3.52, "binding_within_the_cluster_lifted_off_and_frozen_eV": 13.05, "binding_of_that_frozen_cluster_to_the_slab_eV": 11.0, "distance_to_its_periodic_image_ang": 7.3, "atoms_from_its_middle_ang": ["Mo -1.63 0.04 -0.66", "Mo 0.67 -1.49 -0.66", "Mo 0.22 0.33 1.46", "Mo -0.18 1.99 -0.65", "Mo 1.90 0.60 -0.65", "Mo -0.97 -1.47 1.15"], "nearest_slab_atoms_ang": ["N 0.61 -1.81 -2.67", "N -0.22 2.39 -2.64", "N -1.90 -0.13 -2.67", "N 2.29 0.71 -2.64", "Ti 0.18 0.27 -2.66", "Ti 2.80 -1.43 -2.66", "Ti -2.40 2.04 -2.66", "Ti 1.90 2.85 -2.63", "Ti -1.52 -2.29 -2.62", "Ti 1.06 -3.89 -2.66", "Ti -3.99 -0.54 -2.67", "Ti -0.65 4.49 -2.67", "Ti 4.39 1.14 -2.68"]}}, "lone_adatom": {"binding_against_the_free_atom_eV": {"r²SCAN+rVV10": 1.99, "RPBE": 1.69, "PBEsol": 2.89}, "in_r²SCAN+rVV10": {"each_atom's_nearest_in_the_slab_ang": ["N 1.91"], "heights_over_the_clean_slab's_highest_atom_but_H_ang": [1.76], "largest_move_of_a_slab_atom_but_H_ang": 0.15, "bader_charge_e": -0.14, "atoms'_Hirshfeld_moments_muB": [1.7], "moment_of_the_cell_muB": 0.9, "work_function_eV": 2.79}}, "free_atom's_unpaired_electrons": {"r²SCAN+rVV10": 6.0, "RPBE": 6.0, "PBEsol": 6.0}, "bulk_metal_cohesive_energy_eV": {"r²SCAN+rVV10": 5.99, "RPBE": 5.65, "PBEsol": 7.12}, "clean_slab_in_r²SCAN+rVV10": {"work_function_eV": 2.77}, "other_runs": "Those of the lone adatom, the clean slab and the other references are in this pair's record of two atoms, and each smaller cluster's in its own.", "notes_on_the_results": {"doubts": ["The program questioned the state or energy of the heaped cluster of 5 in r²SCAN+rVV10 (unconfirmed_state)."]}, "run_times": ["relaxations with a learned potential, and not DFT, 5 runs (110 atoms): 1 to 22 s each on one shared H100.", "search for a cluster's structures on the learned potential PET-MAD-S v1.6.0 (110 atoms): 526 s on 8 vCPUs (AMD EPYC).", "search for a cluster's structures on the learned potential PET-OMat-S v1.0.0 (110 atoms): 556 s on 8 vCPUs (AMD EPYC).", "r²SCAN+rVV10 points of a first look at a cluster, in the DFT code, 9 runs (110 atoms): 128 to 612 s each on 16 vCPUs (AMD EPYC, Intel Xeon).", "r²SCAN+rVV10 points of a first look at a cluster (first steps chosen on PET-MAD-S v1.6.0, corrected to them), in the DFT code, 6 runs (110 atoms): 147 to 472 s each on 16 vCPUs (AMD EPYC).", "r²SCAN+rVV10 points of a first look at a cluster (first steps chosen on PET-OMat-S v1.0.0, corrected to them), in the DFT code, 8 runs (110 atoms): 151 to 887 s each on 16 vCPUs (AMD EPYC).", "r²SCAN+rVV10 points that relax a cluster (first steps chosen on PET-OMat-S v1.0.0, corrected to them), in the DFT code, 3 runs (110 atoms): 242 to 1,108 s each on 16 vCPUs (AMD EPYC).", "r²SCAN+rVV10 points that relax a cluster (first steps chosen on PET-MAD-S v1.6.0, corrected to them), in the DFT code, 2 runs (110 atoms): 175 to 495 s each on 16 vCPUs (AMD EPYC).", "r²SCAN+rVV10 points that relax a cluster, with the search for lower states (first steps chosen on PET-OMat-S v1.0.0, corrected to them), in the DFT code, 2 runs (110 atoms): 693 to 1,123 s each on 32 vCPUs (AMD EPYC).", "RPBE points that relax a cluster, with the search for lower states (first steps chosen on PET-OMat-S v1.0.0, corrected to them), in the DFT code, 2 runs (110 atoms): 612 to 843 s each on 32 vCPUs (AMD EPYC).", "PBEsol points that relax a cluster, with the search for lower states (first steps chosen on PET-OMat-S v1.0.0, corrected to them), in the DFT code, 2 runs (110 atoms): 475 to 608 s each on 32 vCPUs (AMD EPYC).", "r²SCAN+rVV10 single points of a cluster lifted off its slab, with the search for lower states, in the DFT code, 2 runs (6 atoms): 261 to 336 s each on 8 vCPUs (AMD EPYC)."]}